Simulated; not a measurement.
{"series": "Single impacts of F on Si(100)-(2×1), with one Br on each dimer atom, along the normal, aimed at point 1 of an evenly scattered sequence", "what_changes": "the impact's energy", "about": "These values are gathered from the members' own records, and the series may have further members that aren't given here. A pair of members is compared in the methods that have both. The methods disagree on it if two put it in opposite orders, each by more than any stated margin, and it's otherwise too close to tell if one is within that margin. Signs are counted likewise. A percentage is null where the mean size is within the margin. Agreement between methods doesn't show that they're right.", "quantities": [{"quantity": "the share of its energy that the projectile takes away, in %", "methods_and_checks": ["Each value is from one trajectory of a neutral atom into a slab at rest, by Born–Oppenheimer dynamics in VASP in the functional that is named. It hasn't been checked against measurements. The periodic cells are small, which can change what leaves and the damage. Such cells were tested against much larger ones with Ar, on a learned potential. Where either cell lost an atom off its top, both lost as many in about 70%. The counts of broken bonds differed by 28% of their mean. Bonds are judged by distance."], "members": [{"member": "5 eV", "note": "In r²SCAN: The F is reflected, and keeps 1.43 eV (28.5% of its energy). Nothing else leaves within 542 fs. No bond is left broken or new.", "r²SCAN": 28.5}, {"member": "25 eV", "note": "In r²SCAN: The F stays, and once relaxed lies 0.6 Å above the host's top, bonded to 1 Si (1.61 Å). Nothing leaves within 582 fs. Once relaxed, atoms of the slab that have moved by over 1 Å: 1 Si and 1 Br (the deepest began level with the host's top). The furthest move is 1.19 Å. Bonds between its remaining atoms that are broken: 1 Si–Si. New ones: none. Its own record lists a doubt.", "r²SCAN": 0.0}]}, {"quantity": "the projectile's greatest depth beneath the host's highest atom, in Å", "methods_and_checks": ["Each value is from one trajectory of a neutral atom into a slab at rest, by Born–Oppenheimer dynamics in VASP in the functional that is named. It hasn't been checked against measurements."], "members": [{"member": "5 eV", "r²SCAN": -2.84}, {"member": "25 eV", "note": "Its own record lists a doubt.", "r²SCAN": 0.15}]}, {"quantity": "the greatest kinetic energy of any of the slab's atoms, in eV", "methods_and_checks": ["Each value is from one trajectory of a neutral atom into a slab at rest, by Born–Oppenheimer dynamics in VASP in the functional that is named. It hasn't been checked against measurements."], "members": [{"member": "5 eV", "r²SCAN": 1.73}, {"member": "25 eV", "note": "Its own record lists a doubt.", "r²SCAN": 14.52}]}, {"quantity": "the potential energy at the step with the greatest force on the projectile, in eV", "methods_and_checks": ["Single points in VASP on structures from one r²SCAN trajectory for each member, counted from the slab at rest and the projectile far away. All the methods share those structures, and what an impact leaves is partly chance, so their agreement doesn't make a jump between members a trend. No such energy has been checked against a measurement."], "members": [{"member": "5 eV", "r²SCAN": 2.39, "r²SCAN+rVV10": 2.32, "PBEsol": 1.61, "RPBE": 2.5}, {"member": "25 eV", "note": "Its own record lists a doubt.", "r²SCAN": 13.04, "r²SCAN+rVV10": 12.93, "PBEsol": 12.36, "RPBE": 13.89}], "agreement": {"margin": 0.2, "all methods": {"on_each_member's_sign": {"agree": 2, "disagree": 0}, "on_each_pair's_order": {"agree": 1, "disagree": 0}}, "r²SCAN+rVV10 against r²SCAN": {"on_each_member's_sign": {"agree": 2, "disagree": 0}, "on_each_pair's_order": {"agree": 1, "disagree": 0}, "mean_difference": -0.09, "mean_absolute_difference_as_percent_of_the_mean_size": 1.2, "mean_absolute_difference_in_changes_between_members_as_percent_of_their_mean_size": 0.4}, "PBEsol against r²SCAN": {"on_each_member's_sign": {"agree": 2, "disagree": 0}, "on_each_pair's_order": {"agree": 1, "disagree": 0}, "mean_difference": -0.73, "mean_absolute_difference_as_percent_of_the_mean_size": 9.5, "mean_absolute_difference_in_changes_between_members_as_percent_of_their_mean_size": 0.9}, "RPBE against r²SCAN": {"on_each_member's_sign": {"agree": 2, "disagree": 0}, "on_each_pair's_order": {"agree": 1, "disagree": 0}, "mean_difference": 0.48, "mean_absolute_difference_as_percent_of_the_mean_size": 6.2, "mean_absolute_difference_in_changes_between_members_as_percent_of_their_mean_size": 6.9}}}]}